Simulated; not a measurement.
{"reaction": "Cu(acac)2 + AlCl3 → Cu(acac)Cl + Al(acac)Cl2", "what": "Exchange of ligands in the gas: acac on Cu changes places with Cl on the Al of AlCl3.", "abbreviations": {"acac": "acetylacetonate, C5H7O2"}, "about": "One reaction of two uncharged molecules in the gas. The first is a precursor for atomic layer or chemical vapour deposition, a fragment of one or the product of its earlier exchanges, and the other a co-reactant, etchant, by-product or radical that it may meet. Such reactions run where doses overlap, and are only analogues of those on a surface. The reaction was listed by rule, so the same pair may react faster in another way, and its molecules may never have been made. Each is taken as a monomer, though some, such as BH3 and many of Al's, dimerise. Formulas show which atoms are joined, and no multiple bonds.", "method": {"program": "PySCF 2.15.1, in Gaussian basis sets with density fitting. Elements beyond Kr have scalar-relativistic core potentials, and lighter ones no relativity.", "search": "The learned potential OrbMol-v2 searched each molecule's shapes, conformers and spins. It sought the path from random guesses with the bonds half made, and by drawing the free molecules together, and followed each saddle down on both sides. Isomers of one complex are taken to interconvert freely.", "structures": "The lowest few forms of each molecule and the lowest path's saddles were relaxed in ωB97X-D3(BJ), in def2-TZVP with def2-SVP on C and H. So were that path's intermediates, and the reactants' complex and the deepest one where the potential binds them by over 34 kJ/mol, in one whole spin. That functional also gave the harmonic vibrations (by finite differences), the dipoles, the Mayer bond orders and the Hirshfeld charges, whose free atoms are spherical, spin-restricted Hartree–Fock ones.", "energies": "Single points on those structures in def2-TZVPD, with no counterpoise correction. ωB97M-V is the main method, and each molecule has the spin that is lowest in it. Open shells are unrestricted, and so is a singlet saddle, pair's complex or molecule with a partly filled d shell, where ωB97X-D3(BJ) finds that lower. Those states were tested for stability only in that functional, from which the others start. The d⁰ molecules of Cr, Ru and Os were tested too, unless a doubt says otherwise, but are taken as open shells only where all four functionals prefer that by 8 kJ/mol or more, since exact exchange favours it. Other singlet molecules are restricted and untested. r²SCAN has no exact exchange, and usually puts barriers too low. Spin–orbit coupling is left out, but for the levels of free O, OH and halogen atoms, which are from separate first-order PBE0 runs in our DFT code.", "thermal_terms": "Ideal gases at 1 bar, of rigid rotors with unscaled harmonic vibrations, each in one conformer. The entropy of modes under about 100 cm⁻¹ is damped by Grimme's formula. All the methods share these terms."}, "known_errors": ["Against measurements on small molecules, ωB97M-V missed three of our five marks. Its reaction enthalpies are off by 7 kJ/mol on average (8%) in 27 cases with no transition metal, which passed, and by 20 (24%) in 14 with one, which missed. Its 16 rates of abstraction are off threefold on average, which passed. Its 12 other rates are off twentyfold, and their changes between like cases by 106%, which missed. The worst are its only two of transition metals: Ti(NMe2)4 with NH3 is ten million times too slow, for no known reason, and Fe(CO)4 with H2, which changes spin, 20,000 times too fast. Its 20 activation energies are off by 7 kJ/mol (42%), which missed. In that order CCSD(T), which lacks that Ti case, is off by 6%, 16%, elevenfold, eightfold and 21%. Four more cases have no calculated rate. Nearly all the rates are of silanes and germanes, and none is of Mo, W, Ru, Rh or Ir, nor of an exchange between centres, a silylation, an addition to an oxo or a transfer of O.", "In 47 random cases with a rate, most of them small, a separate search from other random starts gave one over ten times higher in 1 (2%), by 300,000 times, and over ten times lower in 2.", "DFT refines only the potential's lowest saddle for a stage, unless that fails. "], "molecules": {"Cu(acac)2": {"spin": "doublet", "reacting_bonds": ["Cu–O 1.92 Å, order 0.58; summed over that group's 2 donor atoms, 1.16"], "charges_e": ["Cu +0.65"], "dipole_D": 0.0, "symmetry_number": 4}, "AlCl3": {"spin": "singlet", "reacting_bonds": ["Al–Cl 2.07 Å, order 1.27"], "charges_e": ["Al +0.54"], "dipole_D": 0.0, "symmetry_number": 6}, "Cu(acac)Cl": {"spin": "doublet", "reacting_bonds": ["Cu–Cl 2.11 Å, order 1.03"], "charges_e": ["Cu +0.61"], "dipole_D": 6.9, "symmetry_number": 2}, "Al(acac)Cl2": {"spin": "singlet", "reacting_bonds": ["Al–O 1.80 Å, order 0.78; summed over that group's 2 donor atoms, 1.56"], "charges_e": ["Al +0.47"], "dipole_D": 7.4, "symmetry_number": 2}}, "reaction_enthalpy_at_298_K_kJ_mol": {"ωB97M-V": -118.3, "PW6B95-D3(BJ)": -121.9, "PBE0-D3(BJ)": -121.1, "r²SCAN-D4": -121.3, "range": "3.6 kJ/mol, 3% of their mean size", "signs": "agree"}, "of_which_zero_point_kJ_mol": 1.9, "reaction_entropy_at_298_K_J_mol_K": 15.2, "ωB97M-V_reaction_free_energy_at_1_bar_kJ_mol": {"100 °C": -123.8, "200 °C": -125.0, "300 °C": -126.2, "400 °C": -127.4}, "paths": [{"whole_spin": "doublet", "tries": 336, "path": "The lowest found, which DFT didn't confirm whole, so it has no rate. A lower one may exist.", "stages": [{"no_saddle_in_DFT": "The potential has one between the reactants' complex and the products' complex. DFT converged no saddle from it.", "electronic_energy_of_the_potentials_saddle_over_the_free_reactants_kJ_mol": {"ωB97M-V": -123.1, "PW6B95-D3(BJ)": -130.5, "PBE0-D3(BJ)": -117.5, "r²SCAN-D4": -110.8, "range": "19.7 kJ/mol, 16% of their mean size", "signs": "agree"}}], "lowest_complexes_found": [{"what": "the products' complex", "enthalpy_over_the_free_reactants_at_298_K_kJ_mol": {"ωB97M-V": -181.2, "PW6B95-D3(BJ)": -183.1, "PBE0-D3(BJ)": -176.6, "r²SCAN-D4": -172.8, "range": "10.3 kJ/mol, 6% of their mean size", "signs": "agree"}, "entropy_at_298_K_J_mol_K": -172.8, "parting": ["Cu–O 4.04 Å, order 0.00", "Al–Cl 5.00 Å, order 0.00"], "forming": ["Cu–Cl 2.16 Å, order 0.99", "Al–O 1.81 Å, order 0.78; summed over that group's 2 donor atoms, 1.49"], "other_bonds_between_the_two": ["Cu–Cl 2.30 Å, order 0.55", "O–Al 1.96 Å, order 0.48"], "charge_on_the_first_reactants_atoms_e": 0.43, "spin_on_them": 0.79}, {"what": "the reactants' complex", "enthalpy_over_the_free_reactants_at_298_K_kJ_mol": {"ωB97M-V": -166.7, "PW6B95-D3(BJ)": -164.2, "PBE0-D3(BJ)": -161.7, "r²SCAN-D4": -160.6, "range": "6.1 kJ/mol, 4% of their mean size", "signs": "agree"}, "entropy_at_298_K_J_mol_K": -172.9, "parting": ["Cu–O 1.97 Å, order 0.52; summed over that group's 2 donor atoms, 0.85", "Al–Cl 2.14 Å, order 1.02"], "forming": ["Cu–Cl 2.76 Å, order 0.17", "Al–O 1.83 Å, order 0.63"], "charge_on_the_first_reactants_atoms_e": 0.34, "spin_on_them": 1.0}]}], "run_times": ["search over shapes, conformers and spins, with the learned potential OrbMol-v2 (29 atoms): 70 s on 16 vCPUs (Intel Xeon).", "ωB97X-D3(BJ) relaxations and vibrations, and single points in four functionals, in PySCF (29 atoms): 5,651 s on 16 vCPUs (AMD EPYC).", "search over shapes, conformers and spins, with the learned potential OrbMol-v2, 3 runs (4 to 17 atoms): 13 to 47 s each on 4 vCPUs (AMD EPYC, Intel Xeon).", "ωB97X-D3(BJ) relaxations and vibrations, and single points in four functionals, in PySCF (4 atoms): 68 s on 4 vCPUs (AMD EPYC).", "ωB97X-D3(BJ) relaxations and vibrations, and single points in four functionals, in PySCF, 2 runs (16 to 17 atoms): 1,246 to 1,655 s each on 8 vCPUs (AMD EPYC, Intel Xeon).", "search for a reaction's path, with the learned potential OrbMol-v2, 2 runs (33 atoms): 2,911 to 4,156 s each on 16 vCPUs (AMD EPYC).", "ωB97X-D3(BJ) saddle search and vibrations, and single points in four functionals, in PySCF (33 atoms): 19,040 s on 32 vCPUs (Intel Xeon).", "ωB97X-D3(BJ) relaxation of a complex, its vibrations, and single points in four functionals, in PySCF, 2 runs (33 atoms): 15,928 to 21,943 s each on 32 vCPUs (AMD EPYC)."]}